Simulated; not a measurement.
{"formula": "Bi6Ti3TeO18", "space_group": "P1", "property": "elastic stiffness", "method": {"name": "r²SCAN, from the stresses under strains of about 1% with the atoms relaxed, at 0 K", "program": "dft", "known_error": "In our tests of r²SCAN on semiconductors and insulators without moments, the bulk modulus was typically 6% from the measured one (167 crystals), and the shear modulus 4%, mostly too high (57)."}, "notes": ["The constants are the independent ones, in Voigt's notation, with x along a and y in the plane of a and b.", "The first three moduli are a polycrystal's, as Hill's means of Reuss's and Voigt's bounds, and they give the sound speeds and the Debye temperature. The hydrostatic bulk modulus is a single crystal's, in the limit of zero pressure. The minimum conductivity is Cahill's estimate of what vibrations alone would carry in the same solid fully disordered, at high temperature, and isn't the crystal's.", "An elastically stable crystal can still have unstable vibrations.", "The values leave out spin–orbit coupling."], "structure": {"cell": {"a": 5.355, "b": 5.39, "c": 13.001, "alpha": 90.06, "beta": 101.88, "gamma": 90.17}, "sites": [["Bi", "1a", 0, 0, 0], ["Bi", "1a", 0.069, 0.4882, 0.2043], ["Bi", "1a", 0.2771, 0.4822, 0.6084], ["Bi", "1a", 0.4698, 0.5054, 0.0008], ["Bi", "1a", 0.6044, -0.0001, 0.2019], ["Bi", "1a", 0.7654, 0.0079, 0.6141], ["Ti", "1a", 0.1909, 0.0474, 0.4177], ["Ti", "1a", 0.3586, 0.0377, 0.7761], ["Ti", "1a", 0.8703, 0.5439, 0.7802], ["Te", "1a", 0.6909, 0.5577, 0.4242], ["O", "1a", 0.0495, 0.0741, 0.2794], ["O", "1a", 0.0679, 0.281, 0.7287], ["O", "1a", 0.1135, 0.7778, 0.7322], ["O", "1a", 0.2752, 0.2644, 0.098], ["O", "1a", 0.287, 0.7645, 0.0971], ["O", "1a", 0.3372, 0.0809, 0.5824], ["O", "1a", 0.3895, 0.3635, 0.4119], ["O", "1a", 0.3886, 0.0427, 0.9122], ["O", "1a", 0.4837, 0.8557, 0.4077], ["O", "1a", 0.5686, 0.3401, 0.7514], ["O", "1a", 0.6441, 0.84, 0.7543], ["O", "1a", 0.6802, 0.5479, 0.2782], ["O", "1a", 0.6973, 0.5858, 0.5755], ["O", "1a", 0.7744, 0.2676, 0.0978], ["O", "1a", 0.7858, 0.7655, 0.0991], ["O", "1a", 0.9228, 0.287, 0.4628], ["O", "1a", 0.9734, 0.5407, 0.9157], ["O", "1a", 0.9861, 0.7785, 0.452]], "relaxed_in": "r²SCAN", "starting_structure": "a guess, made by putting other elements into another crystal's structure, and relaxing or resizing it with learned potentials"}, "values": {"bulk_modulus_GPa": 79.5, "shear_modulus_GPa": 54.3, "young_modulus_GPa": 133, "poisson_ratio": 0.22, "elastically_stable": true, "elastic_constants_GPa": {"C11": 197, "C12": 28.2, "C13": 57.1, "C22": 176, "C23": 45.7, "C33": 102, "C44": 42.5, "C55": 58.4, "C66": 71.4, "C14": 5.6, "C15": 2.6, "C16": 2.7, "C24": 4.6, "C25": 2.4, "C26": 5.8, "C34": -0.7, "C35": 2.0, "C36": 2.0, "C45": 1.5, "C46": 3.6, "C56": 3.5}, "density_g_per_cm3": 8.2, "hydrostatic_bulk_modulus_GPa": 77.2, "bulk_modulus_bounds_GPa": [77.2, 81.8], "shear_modulus_bounds_GPa": [51.2, 57.4], "universal_anisotropy_index": 0.66, "bulk_over_shear_modulus": 1.47, "young_moduli_along_x_y_z_GPa": [164, 155, 77.0], "linear_compressibilities_along_x_y_z_per_TPa": [2.65, 3.55, 6.75], "longitudinal_sound_speed_km_per_s": 4.3, "transverse_sound_speed_km_per_s": 2.57, "mean_sound_speed_km_per_s": 2.85, "debye_temperature_K": 359, "minimum_lattice_thermal_conductivity_W_per_m_K": 0.95}, "ground_state": {"method": "r²SCAN", "program": "dft", "energy_above_hull_meV_per_atom": 0, "magnetic_order": "none"}, "notes_on_the_results": {"notes": ["The remaining notes are on the crystal's structure and ground state.", "Without spin–orbit coupling, a wide gap in r²SCAN of an oxide of Bi is typically within about 10% of the measured edge of absorption."]}, "run_times": {"this_property": ["r²SCAN relaxation in a fixed cell for the elastic constants, 13 runs (28 atoms, 60 k-points): from 44 s (4 steps) to 2.0 min (8 steps) on 16 vCPUs, summing to 19 min."]}}